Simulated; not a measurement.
{"property": "local vibrational modes of a defect", "host": "wurtzite AlN", "formula": "AlN", "defect": "Y on a site of Al paired with an interstitial H", "symbol": "Y_Al–H_i", "charge": "-1", "space_group_of_the_host": "P6_3mc", "series": ["Local modes of an interstitial H paired with another defect, in wurtzite AlN", "Local modes of Y_Al–H_i in wurtzite AlN, by charge", "Local modes of Y_Al–H_i(-1) across hosts"], "method": "Every value is calculated by DFT, and not measured, in the plane-wave PAW program VASP 6.6.1, and is in the meta-GGA r²SCAN unless it's under another method's name. The cell has 72 sites, on the lattice of r²SCAN in our DFT code, with one mean-value k-point, a cutoff of 500 eV and the PAW files Al, H_GW, N_GW_new and Y_sv. Its charge has a uniform background, and its forces no correction for that. Each run began with a rough one in PBEsol, from neutral atoms, whose mismatch in charge can set off a BRMIX warning there. The form and spin that it starts from were the lowest at this charge in HSE06, in a search of many sites, shapes and spins in our DFT code, on an earlier build, in which this charge is stable for some Fermi levels. That leaves out states whose carrier spreads into the host's bands. Such a search misses a lower form in about 4% of cases. r²SCAN relaxed that start, and moved the light atom (H#1) by ±0.02 Å along three axes. The other force constants began as the perfect supercell's in r²SCAN, with guessed springs for new bonds. Those that a local mode needs were then calculated, by further moves along it, until at least 95% of it lay along calculated moves. That analysis is by our own code. To compare methods, the screened hybrid HSE06 and the GGAs PBEsol and RPBE were each set to relax the defect in that cell, and to move it there along the highest of those modes, up to three (only the highest of a degenerate set), allowing for a small change in their shape. All keep that one lattice. Each method's own would change its values. There is no dispersion term, spin–orbit coupling, temperature or zero-point expansion of the lattice.", "lab_check": "For modes of H, r²SCAN passed a check against 43 measured lines, mostly stretches, in Si, Ge, III–V and II–VI compounds and oxides. Taking the anharmonic fundamental where one is given, it was 3.3% off on average and 12% at worst, and its changes between defects in one host were 15% off, with the right sign in all 61 that were over 3%. Ten of those stretches have only a harmonic value, which was 5% too high on average. With the same anharmonic shifts, HSE06 was about 4% off (mostly too high), PBEsol 6% (mostly too low) and RPBE 3%. Over both H and heavier atoms, 45 isotope shifts were 4.6% off. Most of the measured lines were read in abstracts, reviews and tables, and no mode in a gap of the host's bands was among them.", "known_error": "In 95 defects in oxides, nitrides and other crystals with wide gaps, a cell of about twice this size changed local modes by 0.5% on average and 2.6% at most, but for one that relaxed otherwise. A 2×2×2 k-mesh changed those of about 120 defects by 0.2% on average and 3% at most. Harder PAW files at 950 eV changed 115 defects' modes by 0.5% on average and 7% at most. Moving every atom changed three defects' by at most 0.2%. A mode near a band's edge can count as local in one cell and not in another, and one can be missed if it's weakly localised, above all in a gap, or if it lies mostly on a displaced neighbour. Under 1,000 cm⁻¹ HSE06's values, which come from its forces, are now and then rough. ", "definitions": "A local mode here lies outside the perfect crystal's phonon bands (over 1% above their top, or in a gap and 2.5% clear of them), and has at least 30% of its kinetic energy on the light atoms and their neighbours. The defect's other atoms may have modes of their own, which are given apart, and only where they were calculated and lie over 2% above the bands. The point group is that of the atoms within about 3 Å of the defect, to 0.05 Å. Modes that it makes degenerate are given as one, at their mean, since the cell's shape and its k-points can split them, and can lower the point group too. Wavenumbers are harmonic unless they're called anharmonic, and are for each element's commonest isotope. Whether a mode shows in infrared absorption or Raman scattering isn't calculated. A light atom's force constants and own wavenumbers are with every other atom held, along its three principal axes, and aren't lines of a spectrum. Its quartiles are those of the wavenumbers among which its kinetic energy along that axis is shared once all atoms move. Inside the host's bands these are rough, since they rest mostly on the perfect crystal's force constants, and are no sharp lines. A small v is a vacancy.", "structure_in_r²SCAN": {"shape": "One Y lies on a 4-fold site of Al, with 1 H at 1.96 Å and 5 N at 2.17 to 2.92 Å. One H lies between the sites, with 2 Al at 1.77 Å and 1 Y at 1.96 Å. Those two atoms are 1.96 Å apart.", "point_group": "Cs", "atoms_Å": {"H#1": "0.000 0.000 0.000", "Al#2": "-0.026 1.677 -0.561", "Al#3": "1.444 -0.855 -0.560", "Y#4": "-1.594 -0.922 -0.684"}, "largest_force_left_eV/Å": 0.001}, "electrons_in_r²SCAN": {"net_spin_μB": 0, "least_gap_within_one_spin_at_the_k_point_eV": 4.47, "energies_of_other_net_spins_above_it_unrelaxed_eV": {"2 μB": 4.58}}, "top_of_the_host's_phonon_bands_in_r²SCAN": "898 cm⁻¹, from the force constants of a perfect cell of 160 sites. Those lack the long-range field of the longest longitudinal optical waves, which may lie higher, or in a gap. Without that field a gap among the optical bands can also close, and a mode in it then isn't listed.", "local_modes": [{"r²SCAN_wavenumber_cm⁻¹": 1771, "degeneracy": 1, "lies": "97% above the host's phonon bands", "motion": "It mainly stretches Y#4–H#1.", "shares_of_its_kinetic_energy": {"H#1": 0.98}, "moves_for_a_longest_of_1": {"H#1": "0.86 0.50 0.13"}, "changes_of_bonds_with_those_moves": {"H#1–Al#2": -0.42, "H#1–Al#3": -0.42, "H#1–Y#4": 0.98}, "direction_of_H#1's_move": "83° from the c axis", "isotopes_in_r²SCAN": [{"change": "D in place of H at H#1", "wavenumber_cm⁻¹": 1265, "shift_cm⁻¹": -506.2, "ratio_of_H's_to_D's": 1.4}], "by_method_cm⁻¹": {"r²SCAN": 1771, "HSE06": 1762, "PBEsol": 1704, "RPBE": 1717}, "methods'_range_as_%_of_their_mean": 3.8}, {"r²SCAN_wavenumber_cm⁻¹": 1531, "degeneracy": 1, "lies": "70% above the host's phonon bands", "shares_of_its_kinetic_energy": {"H#1": 0.97}, "moves_for_a_longest_of_1": {"H#1": "-0.50 0.87 0.01"}, "changes_of_bonds_with_those_moves": {"H#1–Al#2": -0.83, "H#1–Al#3": 0.84}, "direction_of_H#1's_move": "89° from the c axis", "isotopes_in_r²SCAN": [{"change": "D in place of H at H#1", "wavenumber_cm⁻¹": 1105, "shift_cm⁻¹": -425.7, "ratio_of_H's_to_D's": 1.385}], "by_method_cm⁻¹": {"r²SCAN": 1531, "HSE06": 1513, "PBEsol": 1475, "RPBE": 1492}, "methods'_range_as_%_of_their_mean": 3.7}, {"r²SCAN_wavenumber_cm⁻¹": 1291, "degeneracy": 1, "lies": "44% above the host's phonon bands", "shares_of_its_kinetic_energy": {"H#1": 0.94}, "moves_for_a_longest_of_1": {"H#1": "-0.10 -0.07 0.99"}, "changes_of_bonds_with_those_moves": {"H#1–Al#2": 0.39, "H#1–Al#3": 0.37, "H#1–Y#4": 0.23}, "direction_of_H#1's_move": "7° from the c axis", "isotopes_in_r²SCAN": [{"change": "D in place of H at H#1", "wavenumber_cm⁻¹": 955, "shift_cm⁻¹": -336.1, "ratio_of_H's_to_D's": 1.352}], "by_method_cm⁻¹": {"r²SCAN": 1291, "HSE06": 1283, "PBEsol": 1246, "RPBE": 1262}, "methods'_range_as_%_of_their_mean": 3.5}], "light_atoms_in_r²SCAN": [{"atom": "H#1", "neighbours_Å": {"Al#2": 1.768, "Al#3": 1.769, "Y#4": 1.964}, "principal_axes": [{"axis": "-0.86 -0.50 -0.13", "force_constant_eV/Å²": 11.5, "own_wavenumber_cm⁻¹": 1758, "quartiles_cm⁻¹": [1770, 1770, 1770]}, {"axis": "-0.50 0.87 0.01", "force_constant_eV/Å²": 8.44, "own_wavenumber_cm⁻¹": 1509, "quartiles_cm⁻¹": [1530, 1530, 1530]}, {"axis": "-0.11 -0.08 0.99", "force_constant_eV/Å²": 5.9, "own_wavenumber_cm⁻¹": 1262, "quartiles_cm⁻¹": [1290, 1290, 1290]}], "harmonic_zero_point_energy_saved_by_D_meV": 82}], "bonds_by_method_Å": {"mean from H#1 to Al#2 and Al#3": {"r²SCAN": 1.769, "HSE06": 1.779, "PBEsol": 1.787, "RPBE": 1.781}}, "host_crystal": {"primitive_cell_Å": ["3.1071 0.0000 0.0000", "-1.5536 2.6908 0.0000", "0.0000 0.0000 4.9789"], "supercell_matrices": {"72 sites": [[-3, -1, -1], [3, 1, -1], [0, -3, 1]]}}, "run_times": ["r²SCAN relaxation, force constants and local modes, in VASP, in the small cell (73 atoms): 899 s on 16 vCPUs (AMD EPYC).", "HSE06 relaxation and displacements, in VASP, in the small cell (73 atoms): 1,508 s on 16 vCPUs (AMD EPYC).", "PBEsol relaxation and displacements, in VASP, in the small cell (73 atoms): 400 s on 16 vCPUs (AMD EPYC).", "RPBE relaxation and displacements, in VASP, in the small cell (73 atoms): 149 s on 16 vCPUs (Intel Xeon).", "r²SCAN single point at another spin, in VASP, in the small cell (73 atoms): 107 s on 16 vCPUs (AMD EPYC)."]}